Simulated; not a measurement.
{"series": "Core-level shifts of the host's atoms around a guest on a site of Ga in zinc-blende GaSb", "what_changes": "the guest and the charge, and with them at times the shape or the kind of site", "about": "These values are gathered from the members' own records, and the series may have further members that aren't given here. A pair of members is compared in the methods that have both. The methods disagree on it if two put it in opposite orders, each by more than any stated margin, and it's otherwise too close to tell if one is within that margin. Signs are counted likewise. A percentage is null where the mean size is within the margin. Agreement between methods doesn't show that they're right.", "quantities": [{"quantity": "the Sb 3d shift of the defect's own Sb, or else of the one whose bonds it changes most, or if our count of bonds finds none, of the one within 5.5 Å that has the largest initial-state shift, against its own site in the perfect crystal (or, if it's on none, the mean of the sites), in eV", "methods_and_checks": ["Each is a ΔSCF shift in VASP, with a whole core hole, on r²SCAN's structure in a cell of 216 sites, and is positive for a higher binding energy. A small v is a vacancy. This method missed its lab check: r²SCAN's shifts of hosts' atoms were a mean 56% off those measured for the same bonds at surfaces, at interfaces and in films, mostly too large at charged defects and too small at neutral ones, and its shifts of guests were 89% off. That of Si–H in silicon had the wrong sign, and no metal's line was checked. With one k-point, atoms that should be alike beside a deep defect in silicon can differ in their places and shifts, and the most shifted of them is the one given. This host's narrow gap probably gives it the same error."], "members": [{"member": "Be_Ga(-1)", "note": "The Sb is on or near a site of its own, 2.5 Å from the nearest part of the defect, and has 1 Be at 2.48 Å and 3 Ga at 2.65 Å.", "r²SCAN": -0.36, "HSE06": -0.37, "PBEsol": -0.33}, {"member": "Cu_Ga(-2)", "note": "The Sb is on or near a site of its own, 2.5 Å from the nearest part of the defect, and has 1 Cu at 2.52 Å and 3 Ga at 2.63 Å.", "r²SCAN": -0.75, "HSE06": -0.78, "PBEsol": -0.68}, {"member": "Sc_Ga(0)", "note": "The Sb is on or near a site of its own, 2.8 Å from the nearest part of the defect, and has 3 Ga at 2.64 to 2.65 Å and 1 Sc at 2.81 Å.", "r²SCAN": -0.29, "HSE06": -0.28, "PBEsol": -0.28}, {"member": "Zn_Ga(-1)", "note": "The Sb is on or near a site of its own, 2.6 Å from the nearest part of the defect, and has 1 Zn at 2.62 Å and 3 Ga at 2.63 to 2.64 Å.", "r²SCAN": -0.42, "PBEsol": -0.39}], "agreement": {"margin": 0.1, "all methods": {"on_each_member's_sign": {"agree": 4, "disagree": 0}, "on_each_pair's_order": {"agree": 4, "disagree": 0, "too_close_to_tell": 2}}, "PBEsol against r²SCAN": {"on_each_member's_sign": {"agree": 4, "disagree": 0}, "on_each_pair's_order": {"agree": 4, "disagree": 0, "too_close_to_tell": 2}, "mean_difference": 0.035, "mean_absolute_difference_as_percent_of_the_mean_size": 7.7, "mean_absolute_difference_in_changes_between_members_as_percent_of_their_mean_size": 12.5}, "HSE06 against r²SCAN": {"on_each_member's_sign": {"agree": 3, "disagree": 0}, "on_each_pair's_order": {"agree": 2, "disagree": 0, "too_close_to_tell": 1}, "mean_difference": -0.01, "mean_absolute_difference_as_percent_of_the_mean_size": 3.6, "mean_absolute_difference_in_changes_between_members_as_percent_of_their_mean_size": 8.7}}}, {"quantity": "the Ga 2p shift of the defect's own Ga, or else of the one whose bonds it changes most, or if our count of bonds finds none, of the one within 5.5 Å that has the largest initial-state shift, against its own site in the perfect crystal (or, if it's on none, the mean of the sites), in eV", "methods_and_checks": ["Each is a ΔSCF shift in VASP, with a whole core hole, on r²SCAN's structure in a cell of 216 sites, and is positive for a higher binding energy. A small v is a vacancy. This method missed its lab check: r²SCAN's shifts of hosts' atoms were a mean 56% off those measured for the same bonds at surfaces, at interfaces and in films, mostly too large at charged defects and too small at neutral ones, and its shifts of guests were 89% off. That of Si–H in silicon had the wrong sign, and no metal's line was checked. With one k-point, atoms that should be alike beside a deep defect in silicon can differ in their places and shifts, and the most shifted of them is the one given. This host's narrow gap probably gives it the same error."], "members": [{"member": "Be_Ga(-1)", "note": "The Ga is on or near a site of its own, 4.3 Å from the nearest part of the defect, and has 4 Sb at 2.65 to 2.67 Å. It was chosen for its initial-state shift.", "r²SCAN": -0.22, "HSE06": -0.22, "PBEsol": -0.2}, {"member": "Sc_Ga(0)", "note": "The Ga is on or near a site of its own, 4.4 Å from the nearest part of the defect, and has 4 Sb at 2.64 to 2.66 Å. It was chosen for its initial-state shift.", "r²SCAN": 0.0, "HSE06": 0.01, "PBEsol": 0.0}, {"member": "Zn_Ga(-1)", "note": "The Ga is on or near a site of its own, 4.3 Å from the nearest part of the defect, and has 4 Sb at 2.64 to 2.66 Å. It was chosen for its initial-state shift.", "r²SCAN": -0.22, "PBEsol": -0.21}], "agreement": {"margin": 0.1, "all methods": {"on_each_member's_sign": {"agree": 2, "disagree": 0, "too_close_to_tell": 1}, "on_each_pair's_order": {"agree": 2, "disagree": 0, "too_close_to_tell": 1}}, "PBEsol against r²SCAN": {"on_each_member's_sign": {"agree": 2, "disagree": 0, "too_close_to_tell": 1}, "on_each_pair's_order": {"agree": 2, "disagree": 0, "too_close_to_tell": 1}, "mean_difference": 0.01, "mean_absolute_difference_as_percent_of_the_mean_size": 6.8, "mean_absolute_difference_in_changes_between_members_as_percent_of_their_mean_size": 9.1}, "HSE06 against r²SCAN": {"on_each_member's_sign": {"agree": 1, "disagree": 0, "too_close_to_tell": 1}, "on_each_pair's_order": {"agree": 1, "disagree": 0}, "mean_difference": 0.005, "mean_absolute_difference_as_percent_of_the_mean_size": 4.5, "mean_absolute_difference_in_changes_between_members_as_percent_of_their_mean_size": 4.5}}}]}